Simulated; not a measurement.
{"series": "O replaced by 2 Cl (1/4 for each (1×1) cell), on bare (001) faces of the class: oxide", "what_changes": "the material, and with it the slab's cell and thickness", "about": "These values are gathered from the members' own records, and the series may have further members that aren't given here. A pair of members is compared in the methods that have both. The methods disagree on it if two put it in opposite orders, each by more than any stated margin, and it's otherwise too close to tell if one is within that margin. Signs are counted likewise. A percentage is null where the mean size is within the margin. Agreement between methods doesn't show that they're right.", "quantities": [{"quantity": "the mean energy of O(surface) + 2 HCl(g) → 2 Cl(surface) + H₂O(g), in eV", "methods_and_checks": ["r²SCAN+rVV10, on the lowest structures that a search on learned potentials and DFT's relaxations found. A mean or a change counts from the starting surface. RPBE, rev-vdW-DF2 and HSE06 are single points on the r²SCAN+rVV10 structures and lattice, and of those only rev-vdW-DF2 has dispersion. The cell keeps the untreated lattice, so a modified layer can be strained. Energies have no zero-point, thermal or spin–orbit terms, and none is a barrier. These values haven't been checked against measurements. The starting surface is a rearranged form, which a search with nothing added found below the surface as it was first made."], "members": [{"member": "a rearranged form of bare monoclinic HfO₂(001), at 0.9 per nm²", "note": "The added atoms lie on the surface, and break none of its back bonds.", "r²SCAN+rVV10": -3.01, "RPBE": -2.08, "rev-vdW-DF2": -2.7, "HSE06": -2.59}, {"member": "a rearranged form of bare monoclinic ZrO₂(001), at 0.9 per nm²", "note": "The added atoms lie on the surface, and break none of its back bonds.", "r²SCAN+rVV10": -3.02, "RPBE": -2.03, "rev-vdW-DF2": -2.7, "HSE06": -2.56}], "agreement": {"margin": 0.03, "all methods": {"on_each_member's_sign": {"agree": 2, "disagree": 0}, "on_each_pair's_order": {"agree": 0, "disagree": 0, "too_close_to_tell": 1}}, "RPBE against r²SCAN+rVV10": {"on_each_member's_sign": {"agree": 2, "disagree": 0}, "on_each_pair's_order": {"agree": 0, "disagree": 0, "too_close_to_tell": 1}, "mean_difference": 0.96, "mean_absolute_difference_as_percent_of_the_mean_size": 31.8, "mean_absolute_difference_in_changes_between_members_as_percent_of_their_mean_size": null}, "rev-vdW-DF2 against r²SCAN+rVV10": {"on_each_member's_sign": {"agree": 2, "disagree": 0}, "on_each_pair's_order": {"agree": 0, "disagree": 0, "too_close_to_tell": 1}, "mean_difference": 0.315, "mean_absolute_difference_as_percent_of_the_mean_size": 10.4, "mean_absolute_difference_in_changes_between_members_as_percent_of_their_mean_size": null}, "HSE06 against r²SCAN+rVV10": {"on_each_member's_sign": {"agree": 2, "disagree": 0}, "on_each_pair's_order": {"agree": 0, "disagree": 0, "too_close_to_tell": 1}, "mean_difference": 0.44, "mean_absolute_difference_as_percent_of_the_mean_size": 14.6, "mean_absolute_difference_in_changes_between_members_as_percent_of_their_mean_size": null}}}, {"quantity": "the rise of the vacuum level over the slab's inside, in eV", "methods_and_checks": ["r²SCAN+rVV10, on the lowest structures that a search on learned potentials and DFT's relaxations found. A mean or a change counts from the starting surface. RPBE, rev-vdW-DF2 and HSE06 are single points on the r²SCAN+rVV10 structures and lattice, and of those only rev-vdW-DF2 has dispersion. The cell keeps the untreated lattice, so a modified layer can be strained. Energies have no zero-point, thermal or spin–orbit terms, and none is a barrier. These values haven't been checked against measurements. The starting surface is a rearranged form, which a search with nothing added found below the surface as it was first made."], "members": [{"member": "a rearranged form of bare monoclinic HfO₂(001), at 0.9 per nm²", "r²SCAN+rVV10": 0.33, "RPBE": 0.34, "rev-vdW-DF2": 0.3, "HSE06": 0.34}, {"member": "a rearranged form of bare monoclinic ZrO₂(001), at 0.9 per nm²", "r²SCAN+rVV10": 0.31, "RPBE": 0.32, "rev-vdW-DF2": 0.29, "HSE06": 0.31}], "agreement": {"margin": 0.03, "all methods": {"on_each_member's_sign": {"agree": 2, "disagree": 0}, "on_each_pair's_order": {"agree": 0, "disagree": 0, "too_close_to_tell": 1}}, "RPBE against r²SCAN+rVV10": {"on_each_member's_sign": {"agree": 2, "disagree": 0}, "on_each_pair's_order": {"agree": 0, "disagree": 0, "too_close_to_tell": 1}, "mean_difference": 0.01, "mean_absolute_difference_as_percent_of_the_mean_size": 3.1, "mean_absolute_difference_in_changes_between_members_as_percent_of_their_mean_size": null}, "rev-vdW-DF2 against r²SCAN+rVV10": {"on_each_member's_sign": {"agree": 2, "disagree": 0}, "on_each_pair's_order": {"agree": 0, "disagree": 0, "too_close_to_tell": 1}, "mean_difference": -0.025, "mean_absolute_difference_as_percent_of_the_mean_size": 7.8, "mean_absolute_difference_in_changes_between_members_as_percent_of_their_mean_size": null}, "HSE06 against r²SCAN+rVV10": {"on_each_member's_sign": {"agree": 2, "disagree": 0}, "on_each_pair's_order": {"agree": 0, "disagree": 0, "too_close_to_tell": 1}, "mean_difference": 0.005, "mean_absolute_difference_as_percent_of_the_mean_size": 1.6, "mean_absolute_difference_in_changes_between_members_as_percent_of_their_mean_size": null}}}]}